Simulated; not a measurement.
{"formula": "La4Te3S4", "space_group": "C2/m", "property": "effective masses", "method": {"name": "r²SCAN+rVV10 without spin–orbit coupling or phonons, as the bare bands' conductivity masses, averaged over each edge's carriers at 300 K", "program": "The DFT code and BoltzTraP2 26.3.1", "known_error": "In our tests against HSE06 with spin–orbit coupling, r²SCAN's mean masses were 8% off for the electrons of 12 semiconductors and 13% off for the holes of nine, which were mostly too light."}, "notes": ["A carrier's mass is the harmonic mean over directions.", "The distance to the next band is the least at one k-point, among the states within 0.1 eV of the edge.", "Spin–orbit coupling on its heavy atoms can change the masses markedly.", "Coordinates of k are in the reciprocal axes of the conventional cell.", "The remaining notes are on the crystal's structure and ground state.", "The gap in r²SCAN+rVV10 is typically 20 to 30% too narrow, by our tests."], "values": {"electron_mass_mₑ": 0.56, "electron_masses_by_direction_mₑ": {"along [10−1]": 0.21, "along [101]": 3.1, "along b": 4.5}, "electron_density_of_states_mass_mₑ": 1.9, "effective_density_of_conduction_states_at_300_K_per_cm3": 6.4e+19, "conduction_bottom_at": "near k = (0.25, 1, −0.27)", "distance_to_the_next_conduction_band_eV": 0.3, "hole_mass_mₑ": 1.0, "hole_masses_by_direction_mₑ": {"at 4° from [10−1]": 0.51, "at 4° from [101]": 1.1, "along b": 5.5}, "hole_density_of_states_mass_mₑ": 2.3, "effective_density_of_valence_states_at_300_K_per_cm3": 8.7e+19, "valence_top_at": "zone-boundary point k = (0.5, 0.5, 0)", "distance_to_the_next_valence_band_eV": 0.14}, "structure": {"cell": {"a": 7.026, "b": 14.578, "c": 7.009, "beta": 100.59}, "sites": [["La", "8j", 0.2425, 0.3416, 0.7464], ["Te", "2a", 0, 0, 0], ["Te", "4i", 0.3696, 0, 0.6298], ["S", "4g", 0, 0.2759, 0], ["S", "4h", 0, 0.2184, 0.5]], "relaxed_in": "r²SCAN+rVV10", "starting_structure": "a guess, made by putting other elements into another crystal's structure, and relaxing or resizing it with learned potentials"}, "ground_state": {"method": "r²SCAN+rVV10", "program": "dft", "energy_above_hull_meV_per_atom": 28, "magnetic_order": "none"}, "run_times": {"this_property": ["r²SCAN+rVV10 single point with band energies, 6 runs (11 atoms, 32 k-points): from 13 s (bands at 52 k-points) to 36 s (bands at 320 k-points) on 16 vCPUs (AMD EPYC), summing to 2.6 min.", "r²SCAN+rVV10 single point with band energies (11 atoms, 32 k-points, bands at 1 k-point): 14 s on 4 vCPUs (AMD EPYC).", "BoltzTraP2, band interpolation and Boltzmann transport (11 atoms, 5 bands, 804 irreducible k-points): 29 s on 4 vCPUs (AMD EPYC).", "Together these used 44 vCPU-minutes."]}}